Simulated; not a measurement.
{"formula": "Ag2Mo2O5(SeO3)2", "space_group": "C2/c", "property": "elastic stiffness", "method": {"name": "r²SCAN, from the stresses under strains of about 1% with the atoms relaxed, at 0 K", "program": "dft", "known_error": "In our tests of r²SCAN on semiconductors and insulators without moments, the bulk modulus was typically 6% from the measured one (167 crystals), and the shear modulus 4%, mostly too high (57)."}, "notes": ["The constants are the independent ones, in Voigt's notation, with x along a and y in the plane of a and b.", "The first three moduli are a polycrystal's, as Hill's means of Reuss's and Voigt's bounds, and they give the sound speeds and the Debye temperature. The hydrostatic bulk modulus is a single crystal's, in the limit of zero pressure. The minimum conductivity is Cahill's estimate of what vibrations alone would carry in the same solid fully disordered, at high temperature, and isn't the crystal's.", "An elastically stable crystal can still have unstable vibrations.", "The remaining notes are on the crystal's structure and ground state.", "r²SCAN puts Cu's and Ag's filled d levels too high, so such a compound's gap is typically 0.8 to 1.5 eV too narrow, and can close."], "structure": {"cell": {"a": 16.658, "b": 6.52, "c": 9.452, "beta": 115.01}, "sites": [["Ag", "4c", 0.25, 0.25, 0], ["Ag", "4e", 0, 0.7192, 0.25], ["Mo", "8f", 0.102, 0.2173, 0.2252], ["Se", "8f", 0.167, 0.2543, 0.6102], ["O", "4e", 0, 0.1255, 0.25], ["O", "8f", 0.0575, 0.2638, 0.0289], ["O", "8f", 0.1095, 0.4586, 0.3066], ["O", "8f", 0.1224, 0.1036, 0.7059], ["O", "8f", 0.1776, 0.0984, 0.4758], ["O", "8f", 0.227, 0.2384, 0.2369]], "relaxed_in": "r²SCAN", "starting_structure": "a guess, made by putting other elements into another crystal's structure, and relaxing or resizing it with learned potentials"}, "values": {"bulk_modulus_GPa": 52.0, "shear_modulus_GPa": 18.5, "young_modulus_GPa": 49.6, "poisson_ratio": 0.34, "elastically_stable": true, "elastic_constants_GPa": {"C11": 92.4, "C12": 36.3, "C13": 50.3, "C22": 63.0, "C23": 41.5, "C33": 109, "C44": 8.2, "C55": 20.3, "C66": 31.5, "C15": -12.2, "C25": -12.8, "C35": -4.9, "C46": -2.7}, "density_g_per_cm3": 5.29, "hydrostatic_bulk_modulus_GPa": 46.1, "bulk_modulus_bounds_GPa": [46.1, 57.8], "shear_modulus_bounds_GPa": [15.9, 21.1], "universal_anisotropy_index": 1.9, "bulk_over_shear_modulus": 2.81, "young_moduli_along_x_y_z_GPa": [60.9, 39.1, 70.3], "linear_compressibilities_along_x_y_z_per_TPa": [6.2, 13.8, 1.62], "longitudinal_sound_speed_km_per_s": 3.8, "transverse_sound_speed_km_per_s": 1.87, "mean_sound_speed_km_per_s": 2.1, "debye_temperature_K": 261, "minimum_lattice_thermal_conductivity_W_per_m_K": 0.73}, "ground_state": {"method": "r²SCAN", "program": "dft", "energy_above_hull_meV_per_atom": 0, "magnetic_order": "none"}, "run_times": {"this_property": ["r²SCAN relaxation in a fixed cell for the elastic constants, 9 runs (34 atoms, 45 k-points): from 28 s (9 steps) to 2.0 min (8 steps) on 16 vCPUs, summing to 11 min."]}}